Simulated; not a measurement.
{"formula": "La5Y11O24", "space_group": "P1", "property": "band gap", "method": {"name": "HSE06, without phonons or spin–orbit coupling, but for the values that name the coupling", "program": "dft"}, "notes": ["Coordinates of k are in the reciprocal axes of the conventional cell."], "structure": {"cell": {"a": 9.34, "b": 9.418, "c": 9.416, "alpha": 109.76, "beta": 109.26, "gamma": 109.17}, "sites": [["La", "1a", 0, 0, 0], ["La", "1a", 0.0267, 0.2216, 0.7461], ["La", "1a", 0.2238, 0.6963, 0.9716], ["La", "1a", 0.2813, 0.2559, 0.4734], ["La", "1a", 0.7163, 0.193, 0.9737], ["Y", "1a", 0.2466, 0.9683, 0.7136], ["Y", "1a", 0.2578, 0.4791, 0.2258], ["Y", "1a", 0.4637, 0.7229, 0.6826], ["Y", "1a", 0.498, 0.9391, 0.438], ["Y", "1a", 0.5018, 0.4409, 0.9419], ["Y", "1a", 0.5405, 0.2291, 0.2623], ["Y", "1a", 0.7435, 0.9661, 0.2191], ["Y", "1a", 0.7478, 0.4769, 0.7197], ["Y", "1a", 0.7767, 0.7494, 0.4628], ["Y", "1a", 0.9619, 0.718, 0.1874], ["Y", "1a", 0.9979, 0.5101, 0.5001], ["O", "1a", 0.0044, 0.9486, 0.7365], ["O", "1a", 0.0089, 0.9915, 0.2624], ["O", "1a", 0.0153, 0.731, 0.445], ["O", "1a", 0.2076, 0.4737, 0.4468], ["O", "1a", 0.2206, 0.716, 0.24], ["O", "1a", 0.2526, 0.2018, 0.6923], ["O", "1a", 0.2576, 0.7458, 0.7498], ["O", "1a", 0.293, 0.244, 0.217], ["O", "1a", 0.3012, 0.4862, 0.0012], ["O", "1a", 0.4726, 0.2109, 0.9951], ["O", "1a", 0.4789, 0.9753, 0.6788], ["O", "1a", 0.4868, 0.954, 0.1903], ["O", "1a", 0.5214, 0.7032, 0.4614], ["O", "1a", 0.5223, 0.5224, 0.7377], ["O", "1a", 0.5262, 0.2072, 0.4994], ["O", "1a", 0.7048, 0.6982, 0.1875], ["O", "1a", 0.7056, 0.9229, 0.9499], ["O", "1a", 0.7379, 0.5071, 0.4815], ["O", "1a", 0.7554, 0.4473, 0.956], ["O", "1a", 0.7687, 0.9986, 0.479], ["O", "1a", 0.7958, 0.242, 0.266], ["O", "1a", 0.9727, 0.4365, 0.6996], ["O", "1a", 0.9785, 0.7316, 0.9509], ["O", "1a", 0.9931, 0.2555, 0.9932]], "relaxed_in": "r²SCAN", "starting_structure": "a guess, made by putting other elements into another crystal's structure, and relaxing or resizing it with learned potentials"}, "values": {"band_gap_eV": 5.09, "gap_type": "indirect", "valence_top_at": "zone-boundary point k = (0.5, 0.5, −0.5)", "conduction_bottom_at": "Γ", "least_direct_gap_eV": 5.23, "least_direct_gap_at": "Γ", "band_gap_with_spin_orbit_eV": 5.07}, "ground_state": {"method": "r²SCAN", "program": "dft", "energy_above_hull_meV_per_atom": 24, "band_gap_eV": 4.05, "magnetic_order": "none"}, "notes_on_the_results": {"notes": ["The gap with spin–orbit coupling is HSE06's, less the 0.02 eV that the coupling takes from the gap in r²SCAN on this structure."], "on_the_method": {"known_error": "In our tests on crystals other than halides to which it gave 4 to 6 eV, HSE06 missed 14 measured band gaps by 0.4 eV on average, nearly always too narrow, and 28 edges of absorption by as much, either way."}}, "run_times": {"this_property": ["HSE06 single point with band energies (40 atoms, 8 k-points, bands at 4 k-points): 88 s on 16 vCPUs (AMD EPYC).", "r²SCAN+SOC single point with band energies (40 atoms, 3×3×3 k-mesh, with a search for the band edges over many further k-points): 5.6 min on 16 vCPUs (AMD EPYC).", "Together these used 1.9 vCPU-hours.", "Of these, the runs added for a study of the band edges with spin–orbit coupling (methods run: r²SCAN+SOC) used 90 vCPU-minutes.", "A calculation may also rest on runs that weren't added for it."]}}